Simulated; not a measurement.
{"material": "F-43m CuI(110) on Pn-3m Cu₂O(110)", "family": "junctions of semiconductors and insulators", "design": {"substrate": "Cu2O", "film": "CuI", "fit": 1}, "method": "One abrupt interface between two stoichiometric slabs in vacuum, at 0 K, with the film strained to the substrate. Indices are on the axes of each space group's standard setting. Each crystal was relaxed beforehand in r²SCAN+rVV10 in VASP. The learned potential PET-MAD ranked its faces and endings, and with D3 chose the arrangement, and but for magnetic metals and some other magnets set the film's thinning and inner displacements and each slab's far face, which DFT holds as they are. r²SCAN+rVV10 in our DFT code (PAW, 480 eV, dipole correction) relaxed up to 6 Å on each side of the interface, and the same atoms of each slab alone, for up to three pairs of endings. The values are those of the pair with the highest work of separation less the cost of its two cuts, which is the potential's less what the bare slabs gain in DFT. That pair's bare substrate is then looked up in a table, made once beforehand, of the slabs that this library's calculations relaxed for the same cut of that face. The lowest in the same cell and on the same k-mesh is taken, unless one on another mesh, or in a smaller cell that tiles this one, is clearly lower. Any with more paired anions is passed over. The table's slab is run as it stands, in this cell and on this k-mesh, and here it's 0.18 J/m² lower than the search's own. So the work of separation, the substrate's bare levels and the dipole are that slab's. The bare film is the search's own, and may not be its lowest. The field that carries the joined cell's band edges to the interface is still fitted with the search's own slab. Band edges are those of the unstrained bulk crystals in HSE06, plus any spin–orbit shift, lined up by the atoms' potentials in each slab's middle, and followed to the interface along any field there. The spin–orbit shifts of Cu₂O and CuI are from r²SCAN in VASP.", "check_against_measurements": {"summary": "The valence offsets were compared with published measurements on 103 pairs, whatever face was measured, and the conduction offsets on 40, many of them derived from measured gaps. They were 0.91 and 0.93 eV off (root mean square). Half of the valence offsets were within 0.38 eV, but 19 missed by over 1 eV, and the worst by 3.9 eV. Sorted afterwards, those with a face that is said to be made neutral by a partly filled plane, or with a warning of a field, did no better than predicting no change, and those with a gap of over 6 eV were about 1.2 eV off. The work and the dipole are unchecked. About a fifth of the library was added after this comparison: most of its magnets, ordered alloys and semimetals, every crystal of over 24 atoms, and those with Pr, Nd or a noble gas.", "properties": {"valence offset": {"bar": "missed, with a mean error in a change of 0.92 eV, against a bar of 0.35 and 1.76 for predicting no change", "least_change_taken_as_resolved": "0.95 eV"}, "conduction offset": {"bar": "missed, with a mean error in a change of 0.70 eV, against a bar of 0.35 and 1.42 for predicting no change", "least_change_taken_as_resolved": "0.95 eV"}}}, "known_limit": "Our DFT code often warns that a k-mesh, which is shifted off Γ, lacks the crystal's symmetry. For 107 bulk crystals with that warning, the HSE06 gaps were within 0.1 eV of VASP's. Its effect on the slabs is untested.", "warnings": ["Nothing tests how far the two crystals would react in time, or whether this interface could be grown. Other faces, endings or oxygen contents can give very different values."], "caution": "Some of these results are doubtful; see the notes after them.", "substrate": {"formula": "Cu2O", "space_group": "Pn-3m", "lattice_lengths_A": [4.24, 4.24, 4.24], "face": "(110)", "cells_in_the_ending": 1, "outer_planes_before_relaxing": "Cu, Cu₂O₂ at 1.5 Å, Cu₂ at 3.0 Å (the cut goes through a plane of Cu₂, and leaves it partly filled, with Cu)", "on_the_relaxed_bare_face": "each element's outermost atom lies at a depth of 0.0 Å for Cu and 0.4 Å for O", "hse06_gap_eV": 1.95, "r2scan_rvv10_gap_without_spin_orbit_coupling_eV": 0.79, "spin_orbit_coupling_included": true, "bare_ionisation_energy_eV": 5.28, "bare_electron_affinity_eV": 3.33}, "film": {"formula": "CuI", "space_group": "F-43m", "lattice_lengths_A": [5.985, 5.985, 5.985], "face": "(110)", "cells_in_the_ending": 1, "outer_planes_before_relaxing": "CuI, CuI at 2.1 Å", "on_the_relaxed_bare_face": "each element's outermost atom lies at a depth of 0.0 Å for I and 1.3 Å for Cu", "note": "The lattice lengths are the unstrained crystal's, and the bare levels the strained film's.", "hse06_gap_eV": 2.56, "r2scan_rvv10_gap_without_spin_orbit_coupling_eV": 1.67, "spin_orbit_coupling_included": true, "bare_ionisation_energy_eV": 5.44, "bare_electron_affinity_eV": 2.89}, "fit": "1 cell of CuI(110) on 1 of Cu₂O(110), with [1-10] along [001], in 25.4 Å² and 66 atoms; the film is strained by +0.2% and +0.2% in the plane and −0.1% along its normal", "values": {"valence_offset_eV": 0.66, "conduction_offset_eV": 1.26, "work_of_separation_J_per_m2": null, "shortest_distance_across_A": 1.94, "interface_dipole_eV": 0.82, "alignment": "staggered (type II), with the lower conduction edge in Cu₂O and the higher valence edge in CuI"}, "standard_errors": {}, "definitions": {"valence_offset_eV": "The film's valence edge less the substrate's.", "conduction_offset_eV": "The film's conduction edge less the substrate's.", "work_of_separation_J_per_m2": "The energy to part the interface into two relaxed slabs, with the film still strained.", "shortest_distance_across_A": "The shortest distance between an atom of the substrate and one of the film.", "interface_dipole_eV": "How far joining raises the film's levels against the substrate's, from where a common vacuum level puts them."}, "search": ["Cu₂O ends, before relaxing and in one cell of its face, in Cu, Cu₂O₂ at 1.5 Å, Cu₂ at 3.0 Å (the cut goes through a plane of Cu₂, and leaves it partly filled, with Cu)", "CuI ends, before relaxing and in one cell of its face, in CuI, CuI at 2.1 Å"], "other_endings": [], "bonding": "shortest distance across 1.94 Å (Cu–O, the film's atom first); contacts within 1.17 times their covalent radii and 0.7 Å of both atoms' shortest: Cu–O 3.9 per nm² at 1.94 Å, I–Cu 7.9 per nm² at 2.54–3.08 Å, Cu–Cu 7.9 per nm² at 2.57 Å", "structure": {"cell_A": [[4.24, 0.0, 0.0], [0.0, 5.996, 0.0], [0.0, 0.0, 56.0]], "symbols": "Cu Cu Cu O O Cu Cu Cu Cu O O Cu Cu Cu Cu O O Cu Cu Cu Cu O O Cu Cu Cu Cu O O Cu Cu Cu Cu O O Cu Cu Cu Cu O O Cu Cu Cu Cu O O Cu Cu I Cu I Cu I Cu I Cu I Cu I Cu I Cu I Cu I", "substrate_atoms": 48, "positions_from_the_learned_potential_A": [[1.82, 3.0, 7.4], [3.36, 4.6, 8.22], [3.36, 1.41, 8.21], [0.05, 3.0, 8.06], [2.24, 0.0, 8.08], [1.14, 0.0, 9.53], [0.92, 3.0, 9.72], [3.24, 1.52, 11.07], [3.24, 4.49, 11.07], [0.05, 0.01, 11.03], [2.15, 3.0, 11.1], [1.06, 3.0, 12.55], [1.06, 0.0, 12.55], [3.18, 4.5, 14.05], [3.18, 1.5, 14.05], [0.0, 3.0, 14.05], [2.12, 0.0, 14.05], [1.06, 0.0, 15.55], [1.06, 3.0, 15.55], [3.18, 1.5, 17.05], [3.18, 4.5, 17.05], [0.0, 0.0, 17.05], [2.12, 3.0, 17.05], [1.06, 3.0, 18.55], [1.06, 0.0, 18.55], [3.18, 4.5, 20.05], [3.18, 1.5, 20.05], [0.0, 3.0, 20.05], [2.12, 0.0, 20.05], [1.06, 0.0, 21.55], [1.06, 3.0, 21.55], [3.18, 1.5, 23.05], [3.18, 4.5, 23.05], [0.0, 0.0, 23.05], [2.12, 3.0, 23.05], [1.06, 3.0, 24.55], [1.06, 0.0, 24.55], [3.18, 4.51, 26.0], [3.17, 1.51, 26.04], [4.22, 3.01, 26.02], [2.12, 0.01, 26.03], [1.05, 5.94, 27.52], [0.99, 3.06, 27.55], [3.14, 1.53, 28.75], [3.13, 4.5, 29.04], [0.0, 5.97, 29.02], [2.0, 3.05, 29.07], [1.46, 0.31, 30.21], [0.97, 2.33, 47.39], [3.09, 1.59, 48.6], [3.13, 0.27, 46.43], [1.0, 4.65, 46.31], [1.0, 3.03, 44.33], [3.12, 1.55, 44.18], [3.11, 5.98, 42.12], [0.99, 4.48, 42.12], [0.99, 2.98, 40.0], [3.11, 1.49, 40.0], [3.11, 5.98, 37.89], [0.99, 4.48, 37.89], [1.0, 3.03, 35.73], [3.12, 1.52, 35.83], [3.14, 5.84, 33.88], [1.01, 4.44, 33.58], [0.55, 2.69, 30.3], [3.04, 1.52, 31.8]], "relaxed_positions_A": [[1.82, 3.0, 7.4], [3.36, 4.6, 8.22], [3.36, 1.41, 8.21], [0.05, 3.0, 8.06], [2.24, 0.0, 8.08], [1.14, 0.0, 9.53], [0.92, 3.0, 9.72], [3.24, 1.52, 11.07], [3.24, 4.49, 11.07], [0.05, 0.01, 11.03], [2.15, 3.0, 11.1], [1.06, 3.0, 12.55], [1.06, 0.0, 12.55], [3.18, 4.5, 14.05], [3.18, 1.5, 14.05], [0.0, 3.0, 14.05], [2.12, 0.0, 14.05], [1.06, 0.0, 15.55], [1.06, 3.0, 15.55], [3.18, 1.5, 17.05], [3.18, 4.5, 17.05], [0.0, 0.0, 17.05], [2.12, 3.0, 17.05], [1.06, 3.0, 18.55], [1.06, 0.0, 18.55], [3.18, 4.5, 20.05], [3.18, 1.5, 20.05], [0.0, 3.0, 20.05], [2.12, 0.0, 20.05], [1.06, 0.0, 21.55], [1.06, 3.0, 21.55], [3.18, 1.5, 23.05], [3.18, 4.5, 23.05], [0.0, 0.0, 23.05], [2.12, 3.0, 23.05], [1.06, 3.0, 24.55], [1.06, 0.0, 24.55], [3.17, 4.5, 26.0], [3.17, 1.51, 26.05], [4.22, 3.0, 26.02], [2.12, 0.0, 26.03], [1.06, 5.96, 27.53], [0.99, 3.05, 27.56], [3.15, 1.54, 28.75], [3.13, 4.51, 29.04], [0.01, 5.97, 29.03], [2.0, 3.06, 29.08], [1.46, 0.3, 30.23], [0.98, 2.33, 47.4], [3.1, 1.59, 48.61], [3.14, 0.27, 46.44], [1.01, 4.65, 46.32], [1.0, 3.03, 44.34], [3.12, 1.55, 44.19], [3.12, 5.98, 42.13], [1.0, 4.48, 42.13], [1.0, 2.98, 40.01], [3.12, 1.48, 40.01], [3.12, 5.98, 37.9], [1.0, 4.48, 37.9], [1.0, 3.03, 35.73], [3.12, 1.52, 35.84], [3.14, 5.82, 33.93], [1.01, 4.44, 33.56], [0.55, 2.71, 30.32], [3.05, 1.5, 31.82]], "largest_force_eV_per_A": 0.016}, "notes_on_the_results": {"warnings": ["Cu₂O's bare levels, and so the dipole, are those of its partly filled plane, and may be far from a real surface's. So may the line-up, where the crystals hardly bond.", "The joined cell has rearranged, moving an atom of Cu in CuI by 1.3 Å, and another search could end elsewhere.", "Alone, the slab of Cu₂O has rearranged, moving an atom of Cu by 1.8 Å. Its bare levels are that slab's, and the work is measured against it.", "Alone, the slab of CuI has rearranged, moving an atom of Cu by 1.4 Å. Its bare levels are that slab's, and the work is measured against it.", "The method joins the film to the table's slab again only where under 0.5 J/m² of work is left, so this joined cell is the search's own, and may not be the lowest. A lower one would have a higher work, and could have another line-up and dipole.", "The comparison with measurements had each search's own bare slabs and joined cell, so it doesn't test a work that is found this way."], "why_null": "Values of work_of_separation_J_per_m2 that aren't known to be sound are left out."}, "run_times": ["structure search with the learned potential PET-MAD and D3 (66 atoms): 138 s on 16 vCPUs (AMD EPYC).", "r²SCAN+rVV10 potentials and edges of a bulk crystal in our DFT code, 2 runs (2 to 6 atoms): 6 to 13 s each on 16 vCPUs (AMD EPYC, Intel Xeon).", "HSE06 band edges of a bulk crystal in our DFT code, 2 runs (2 to 6 atoms): 7 to 9 s each on 16 vCPUs (AMD EPYC).", "r²SCAN+rVV10 relaxation of a slab in our DFT code, 3 runs (18 to 66 atoms): 14 to 141 s each on 16 vCPUs (AMD EPYC).", "r²SCAN+rVV10 single point of a slab in our DFT code, 3 runs (18 to 66 atoms): 15 to 89 s each on 16 vCPUs (AMD EPYC).", "r²SCAN+rVV10 single point of the table's slab in our DFT code (48 atoms): 32 s on 16 vCPUs (AMD EPYC).", "HSE06 band edges of Cu₂O, at listed points and over the zone, in our DFT code (6 atoms): 9 s on 16 vCPUs (AMD EPYC).", "HSE06 band edges of CuI, at listed points and over the zone, in our DFT code (2 atoms): 8 s on 16 vCPUs (AMD EPYC)."]}